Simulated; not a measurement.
{"property": "segregation of a dopant, solute or vacancy to a planar fault", "host": "InAs", "host_structure": "zinc-blende", "fault": "intrinsic stacking fault on (1 1 1)", "guest": "interstitial Li, at a charge of +1", "series": ["Interstitials at the intrinsic stacking fault on (1 1 1) in zinc-blende InAs"], "definition": "A segregation energy is that of the cell with the guest at a site, less that with it at the reference, 12.8 Å from the fault's middle. A negative one means that the fault binds the guest. The cell has a uniform background of opposite charge, and no free carriers. The record is for this charge alone, which needn't be the stable one. The fault is polar: in r²SCAN an electron's potential energy steps by +0.029 eV across it, as the height rises towards the cation face. So a positive guest lies 0.029 eV higher anywhere below the fault, until free carriers screen the step. Its energies are shifted to count from the crystal on the other side, with the repeated cell's own field taken out. Every method takes r²SCAN's step, so they agree more than they otherwise would. ", "method": "r²SCAN in VASP 6.6.1, with plane waves and PAW, in a fixed periodic cell of 192 sites, in which the faults lie 28 Å apart and the guest 15.0 Å from its images. The learned potential PET-MAD, which knows no charge, relaxed 24 starts, in the empty spheres and bonds near the fault and far from it. r²SCAN relaxed every atom from 18 starts, among them the potential's lowest forms, shaken and without symmetry. It took the PAW files As, In and Li_sv, and our own optimiser moved the atoms. Any Bader charges are critic2's, on VASP's grid, and any moments are within the PAW spheres. The plane waves had a cutoff of 520 eV, with Gaussian smearing of 0.01 eV, and energies are taken to zero width. The k-mesh was 2×2×1, shifted off Γ. Each final structure was run with and without spin, unless it had closed shells and a gap of over 0.4 eV, and the lower state kept. HSE06 and PBEsol repeated the main sites as single points on r²SCAN's structures, at 520 and 520 eV. The structures were scaled by 0.999 for PBEsol, which brings the pure host to that functional's own volume. HSE06 began from r²SCAN's spin, at the one k-point (¼, ¼, ¼) and with a coarser grid for the orbitals, and its energies add r²SCAN's change from those to its own mesh and grid. There is no spin–orbit coupling, and no vibration or temperature. Neighbours are listed out to 3.24 Å, or to 1.22 times the nearest one's distance if that is more. The clean fault's and the perfect crystal's values are from smaller cells, with their own meshes and cutoffs. VASP's warning BRMIX is harmless where it comes from starting a charged cell with neutral atoms' densities.", "known_errors": "No segregation energy has been checked against a measurement. Wider or longer cells moved ten guests' energies by 0.003 eV (3%) on average, and at most by 0.019. A search with about three times the starts, and harder shakes, changed one of 32 cases drawn at random by over 0.01 eV: an interstitial H, by 0.08. None of those guests had a lone pair. Any checks and tests that are quoted were made in another program, our DFT code, on like cells. On 33 cases in semiconductors, the two programs' segregation energies differed on average by 0.005 eV (2%) in r²SCAN and 0.004 (2%) in HSE06, and at most by 0.04 of 1.5 eV.", "segregation_energy_on_the_lowest_site_found_in_the_fault's_own_layers_eV": {"r2SCAN": 0.159, "HSE06": 0.164, "PBEsol": 0.12}, "agreement": "The methods agree on the sign. They span 0.044, or 30% of their mean size.", "lowest_site_near_the_fault": {"height_ang": 5.77, "segregation_energy_eV": {"r2SCAN": -0.002, "HSE06": -0.003, "PBEsol": -0.002}}, "sites": [{"height_ang": -1.41, "segregation_energy_eV": {"r2SCAN": 0.169}, "r2SCAN": {"neighbours_ang": "1 As at 2.650, 2 As at 2.668, 1 In at 3.114, 2 In at 3.131, 2 In at 3.186, 1 In at 3.205", "bader_charge_e": 0.9, "gap_on_a_mesh_that_misses_the_band_edges_eV": 1.26}}, {"height_ang": 2.13, "segregation_energy_eV": {"r2SCAN": 0.159, "HSE06": 0.164, "PBEsol": 0.12}, "r2SCAN": {"neighbours_ang": "1 As at 2.655, 2 As at 2.673, 1 In at 3.109, 2 In at 3.127, 2 In at 3.187, 1 In at 3.203", "bader_charge_e": 0.9, "gap_on_a_mesh_that_misses_the_band_edges_eV": 1.28}}, {"height_ang": -4.86, "segregation_energy_eV": {"r2SCAN": 0.019}, "r2SCAN": {"neighbours_ang": "1 As at 2.627, 2 As at 2.646, 1 As at 2.657, 3 In at 3.135, 3 In at 3.156", "bader_charge_e": 0.9, "gap_on_a_mesh_that_misses_the_band_edges_eV": 1.23}}, {"height_ang": 4.87, "segregation_energy_eV": {"r2SCAN": 0.386}, "r2SCAN": {"neighbours_ang": "2 In at 2.833, 1 In at 2.837, 1 In at 2.844, 2 As at 3.008, 1 As at 3.016, 1 As at 3.021, 2 As at 3.028", "bader_charge_e": 0.9, "gap_on_a_mesh_that_misses_the_band_edges_eV": 1.26}}, {"height_ang": 5.77, "segregation_energy_eV": {"r2SCAN": -0.002, "HSE06": -0.003, "PBEsol": -0.002}, "r2SCAN": {"neighbours_ang": "1 As at 2.631, 2 As at 2.646, 1 As at 2.656, 2 In at 3.132, 1 In at 3.141, 1 In at 3.147, 1 In at 3.154, 1 In at 3.159", "bader_charge_e": 0.9, "gap_on_a_mesh_that_misses_the_band_edges_eV": 1.25}}, {"height_ang": 11.96, "segregation_energy_eV": {"r2SCAN": 0.394}, "r2SCAN": {"neighbours_ang": "2 In at 2.833, 1 In at 2.836, 1 In at 2.841, 2 As at 3.013, 2 As at 3.019, 2 As at 3.027", "bader_charge_e": 0.9, "gap_on_a_mesh_that_misses_the_band_edges_eV": 1.19}}, {"height_ang": -12.83, "segregation_energy_eV": {"r2SCAN": 0.423}, "r2SCAN": {"neighbours_ang": "1 In at 2.828, 2 In at 2.835, 1 In at 2.849, 2 As at 3.005, 1 As at 3.014, 1 As at 3.025, 2 As at 3.034", "bader_charge_e": 0.9, "gap_on_a_mesh_that_misses_the_band_edges_eV": 1.18}}, {"height_ang": 12.85, "role": "the reference", "stands_at_eV": 0.0, "r2SCAN": {"neighbours_ang": "1 As at 2.630, 2 As at 2.647, 1 As at 2.656, 2 In at 3.133, 1 In at 3.138, 1 In at 3.150, 2 In at 3.156", "bader_charge_e": 0.9, "gap_on_a_mesh_that_misses_the_band_edges_eV": 1.19}}], "clean_fault_r2SCAN": {"energy_mJ_per_m2": 27.8, "expansion_along_the_normal_ang": 0.015, "volume_for_each_site_ang3": 28.82}, "perfect_crystal_r2SCAN": {"space_group": "F-43m (216)", "unstrained_cell_to_which_the_indices_refer": {"a_ang": 6.131, "b_ang": 6.131, "c_ang": 6.131, "alpha": 90.0, "beta": 90.0, "gamma": 90.0}, "bulk_modulus_at_fixed_shape_and_sites_GPa": 59, "unstrained_gap_on_its_own_denser_mesh_eV": 0.04}, "structures_r2SCAN": {"about": "The atoms are those nearest the guest, in Å from it, with z along the fault's normal.", "cell_ang": [[13.006, -7.509, 0.0], [0.0, 15.018, 0.0], [0.0, 0.0, 28.333]], "at_a_height_of_2.13_ang": ["Li 0.000 0.000 0.000", "As 2.142 -1.237 0.965", "As -2.165 -1.235 0.962", "As -0.013 2.493 0.963", "In 2.230 -1.289 -1.742", "In -0.017 2.597 -1.742", "In -2.258 -1.285 -1.742", "In -0.013 -2.558 1.901", "In 2.209 1.290 1.901", "In -2.234 1.290 1.899", "As 2.138 1.251 -2.564", "As -0.015 -2.479 -2.564", "As -2.171 1.253 -2.566"], "at_the_reference": ["Li 0.000 0.000 0.000", "As -2.149 -1.241 0.872", "As 2.172 -1.239 0.870", "As 0.013 2.501 0.870", "As 0.013 0.008 -2.656", "In -2.211 1.292 1.806", "In 0.013 -2.561 1.806", "In -2.209 -1.276 -1.827", "In 2.237 1.291 1.803", "In 0.015 2.573 -1.827", "In 2.236 -1.274 -1.827"]}, "run_times": ["r²SCAN relaxation of the perfect crystal, in VASP (2 atoms): 139 s on 16 vCPUs (AMD EPYC).", "r²SCAN relaxation of a fault, with single points of it and of the perfect crystal, in VASP, 2 runs (16 to 28 atoms): 176 to 426 s each on 32 vCPUs (AMD EPYC).", "a search of a guest's sites and forms on the learned potential PET-MAD (192 atoms): 162 s on 16 vCPUs (AMD EPYC).", "r²SCAN runs of the wide cell without a guest, in VASP, 2 runs (192 atoms): 1,320 to 2,440 s each on 32 vCPUs (AMD EPYC).", "r²SCAN relaxation and single point of a guest at one site, in VASP, 18 runs (193 atoms): 3,221 to 20,077 s each on 32 vCPUs (AMD EPYC, Intel Xeon).", "HSE06 single points on r²SCAN's structures, in VASP, 3 runs (193 atoms): 5,578 to 8,322 s each on 32 vCPUs (AMD EPYC).", "PBEsol search for the perfect crystal's volume, in VASP (2 atoms): 15 s on 16 vCPUs (AMD EPYC).", "PBEsol single points on r²SCAN's structures, in VASP, 3 runs (193 atoms): 650 to 772 s each on 32 vCPUs (AMD EPYC)."]}